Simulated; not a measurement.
{"material": "P6₃/mmc MoTe₂(0001) on R-3m Sr₃P₂O₈(0001)", "family": "junctions of semiconductors and insulators", "design": {"substrate": "Sr3P2O8", "film": "MoTe2", "fit": 1}, "method": "One abrupt interface between two stoichiometric slabs in vacuum, at 0 K, with the film strained to the substrate. Indices are on the axes of each space group's standard setting. Each crystal was relaxed beforehand in r²SCAN+rVV10 in VASP. The learned potential PET-MAD ranked its faces and endings, and with D3 chose the arrangement, and but for magnetic metals and some other magnets set the film's thinning and inner displacements and each slab's far face, which DFT holds as they are. r²SCAN+rVV10 in our DFT code (PAW, 480 eV, dipole correction) relaxed up to 6 Å on each side of the interface, and the same atoms of each slab alone, for up to three pairs of endings. The values are those of the pair with the highest work of separation less the cost of its two cuts, which is the potential's less what the bare slabs gain in DFT. Band edges are those of the unstrained bulk crystals in HSE06, plus any spin–orbit shift from r²SCAN in VASP, lined up by the atoms' potentials in each slab's middle, and followed to the interface along any field there.", "check_against_measurements": {"summary": "The valence offsets were compared with published measurements on 103 pairs, whatever face was measured, and the conduction offsets on 40, many of them derived from measured gaps. They were 0.91 and 0.93 eV off (root mean square). Half of the valence offsets were within 0.38 eV, but 19 missed by over 1 eV, and the worst by 3.9 eV. Sorted afterwards, those with a face that is said to be made neutral by a partly filled plane, or with a warning of a field, did no better than predicting no change, and those with a gap of over 6 eV were about 1.2 eV off. The work and the dipole are unchecked. About a fifth of the library was added after this comparison: most of its magnets, ordered alloys and semimetals, every crystal of over 24 atoms, and those with Pr, Nd or a noble gas.", "properties": {"valence offset": {"bar": "missed, with a mean error in a change of 0.92 eV, against a bar of 0.35 and 1.76 for predicting no change", "least_change_taken_as_resolved": "0.95 eV"}, "conduction offset": {"bar": "missed, with a mean error in a change of 0.70 eV, against a bar of 0.35 and 1.42 for predicting no change", "least_change_taken_as_resolved": "0.95 eV"}}}, "known_limit": "Our DFT code often warns that a k-mesh, which is shifted off Γ, lacks the crystal's symmetry. For 107 bulk crystals with that warning, the HSE06 gaps were within 0.1 eV of VASP's. Its effect on the slabs is untested.", "warnings": ["Nothing tests how far the two crystals would react in time, or whether this interface could be grown. Other faces, endings or oxygen contents can give very different values."], "substrate": {"formula": "Sr3P2O8", "space_group": "R-3m", "lattice_lengths_A": [5.363, 5.363, 19.742], "face": "(0001)", "cells_in_the_ending": 1, "outer_planes_before_relaxing": "Sr, O₃ at 0.5 Å, P at 1.1 Å, SrO₂ at 2.5 Å", "on_the_relaxed_bare_face": "each element's outermost atom lies at a depth of 0.0 Å for Sr, 0.4 Å for O and 0.9 Å for P", "hse06_gap_eV": 7.53, "r2scan_rvv10_gap_without_spin_orbit_coupling_eV": 6.48, "spin_orbit_coupling_included": true, "bare_ionisation_energy_eV": 5.42, "bare_electron_affinity_eV": -2.12}, "film": {"formula": "MoTe2", "space_group": "P6_3/mmc", "lattice_lengths_A": [3.546, 3.546, 14.239], "face": "(0001)", "cells_in_the_ending": 1, "outer_planes_before_relaxing": "Te, Mo at 1.8 Å", "on_the_relaxed_bare_face": "each element's outermost atom lies at a depth of 0.0 Å for Te and 1.8 Å for Mo", "note": "The lattice lengths are the unstrained crystal's, and the bare levels the strained film's.", "hse06_gap_eV": 1.21, "r2scan_rvv10_gap_without_spin_orbit_coupling_eV": 0.9, "spin_orbit_coupling_included": true, "bare_ionisation_energy_eV": 5.1, "bare_electron_affinity_eV": 3.89}, "fit": "7 cells of MoTe₂(0001) on 3 of Sr₃P₂O₈(0001), with [5-4-10] along [10-10], in 74.7 Å² and 201 atoms; the film is strained by −1.0% and −1.0% in the plane and +1.0% along its normal", "values": {"valence_offset_eV": 0.71, "conduction_offset_eV": -5.61, "work_of_separation_J_per_m2": 0.32, "shortest_distance_across_A": 3.4, "interface_dipole_eV": 0.4, "alignment": "straddling (type I), with the lower conduction edge in MoTe₂ and the higher valence edge in MoTe₂"}, "standard_errors": {}, "definitions": {"valence_offset_eV": "The film's valence edge less the substrate's.", "conduction_offset_eV": "The film's conduction edge less the substrate's.", "work_of_separation_J_per_m2": "The energy to part the interface into two relaxed slabs, with the film still strained.", "shortest_distance_across_A": "The shortest distance between an atom of the substrate and one of the film.", "interface_dipole_eV": "How far joining raises the film's levels against the substrate's, from where a common vacuum level puts them."}, "search": ["the learned potential PET-MAD, with D3's dispersion, relaxed 32 placings, and has a work of separation of 0.37 J/m² for this one", "Sr₃P₂O₈ ends, before relaxing and in one cell of its face, in Sr, O₃ at 0.5 Å, P at 1.1 Å, SrO₂ at 2.5 Å", "MoTe₂ ends, before relaxing and in one cell of its face, in Te, Mo at 1.8 Å"], "other_endings": [], "bonding": "shortest distance across 3.40 Å (Te–Sr, the film's atom first); contacts within 1.17 times their covalent radii and 0.7 Å of both atoms' shortest: Te–Sr 5.4 per nm² at 3.40–3.71 Å", "structure": {"cell_A": [[0.0, 9.289, 0.0], [-8.045, -4.645, 0.0], [0.0, 0.0, 60.48]], "symbols": "Sr O O O P O Sr O P O O O Sr Sr O O O P O Sr O P O O O Sr Sr O O O P O Sr O P O O O Sr Sr O O O P O Sr O P O O O Sr Sr O O O P O Sr O P O O O Sr Sr O O O P O Sr O P O O O Sr Sr O O O P O Sr O P O O O Sr Sr O O O P O Sr O P O O O Sr Sr O O O P O Sr O P O O O Sr Te Mo Te Te Mo Te Te Mo Te Te Mo Te Te Mo Te Te Mo Te Te Mo Te Te Mo Te Te Mo Te Te Mo Te Te Mo Te Te Mo Te Te Mo Te Te Mo Te Te Mo Te Te Mo Te Te Mo Te Te Mo Te Te Mo Te Te Mo Te Te Mo Te Te Mo Te Te Mo Te Te Mo Te Te Mo Te Te Mo Te Te Mo Te Te Mo Te", "substrate_atoms": 117, "positions_from_the_learned_potential_A": [[-5.36, -0.0, 7.18], [-1.43, 2.27, 7.56], [-3.93, 2.28, 7.55], [-2.69, 0.1, 7.54], [-2.68, 1.55, 8.09], [-5.36, -0.01, 9.49], [-5.36, 3.1, 9.49], [-2.68, 1.54, 9.63], [-5.36, -0.0, 11.02], [-3.95, 3.92, 11.53], [-6.78, 3.91, 11.53], [-5.36, 1.46, 11.53], [-2.68, 1.55, 12.06], [-5.36, 3.1, 13.61], [-4.11, 0.73, 14.15], [-1.26, 0.73, 14.15], [-2.68, 3.19, 14.15], [-2.68, 4.64, 14.67], [-5.36, 3.1, 16.04], [-2.68, 1.55, 16.12], [-2.68, 4.64, 16.2], [-5.36, 3.1, 17.57], [-6.62, 2.37, 18.1], [-4.11, 2.37, 18.1], [-5.36, 4.55, 18.1], [-8.04, 4.64, 18.64], [-2.68, 1.55, 20.19], [-4.1, 3.82, 20.71], [-6.62, 3.82, 20.7], [-5.36, 1.64, 20.69], [-5.36, 3.09, 21.22], [-2.7, 1.53, 22.61], [-5.35, 0.02, 22.76], [-5.37, 3.08, 22.75], [-2.68, 1.55, 24.16], [-3.94, 0.85, 24.71], [-1.43, 0.81, 24.68], [-2.66, 3.0, 24.67], [-5.36, 3.1, 25.08], [-8.04, 4.64, 7.18], [-4.11, 6.91, 7.56], [-6.61, -2.36, 7.55], [-5.37, 4.75, 7.54], [-5.36, 6.19, 8.09], [-0.0, 9.28, 9.49], [-8.04, -1.54, 9.49], [-5.37, 6.18, 9.63], [-0.0, 9.29, 11.02], [-6.63, -0.73, 11.53], [-1.42, 3.91, 11.53], [-8.04, -3.19, 11.53], [-5.36, -3.1, 12.06], [-8.04, -1.55, 13.61], [-6.79, 5.37, 14.15], [-3.94, 5.37, 14.15], [-5.36, -1.45, 14.15], [-5.36, -0.0, 14.67], [-8.04, -1.55, 16.04], [-5.36, -3.1, 16.12], [-5.36, -0.0, 16.2], [-8.04, -1.55, 17.57], [-1.26, 2.37, 18.1], [-6.79, -2.27, 18.1], [-8.04, -0.1, 18.1], [-2.68, 4.64, 18.64], [-5.36, -3.1, 20.19], [-6.78, -0.82, 20.71], [-1.26, 3.82, 20.7], [-0.0, 1.64, 20.69], [-0.0, 3.09, 21.22], [-5.42, -3.12, 22.61], [-8.01, -4.6, 22.76], [-0.02, 3.07, 22.75], [-5.37, -3.1, 24.15], [-6.61, -3.8, 24.73], [-4.11, 5.46, 24.65], [-5.33, -1.64, 24.66], [-0.01, 3.11, 25.08], [-2.68, 4.64, 7.18], [-6.79, 2.27, 7.56], [-1.25, 6.93, 7.55], [-0.01, 4.75, 7.54], [-0.0, 6.19, 8.09], [-2.68, 4.64, 9.49], [-2.68, -1.54, 9.49], [-0.0, 6.18, 9.63], [-2.68, 4.64, 11.02], [-1.26, -0.73, 11.53], [-4.1, -0.73, 11.53], [-2.68, 6.1, 11.53], [-8.04, 1.55, 12.06], [-2.68, 7.74, 13.61], [-1.42, 5.37, 14.15], [-6.62, 0.73, 14.15], [-8.04, 3.19, 14.15], [-0.0, 9.29, 14.67], [-2.68, 7.74, 16.04], [-8.04, 1.55, 16.12], [-0.0, 9.29, 16.2], [-2.68, 7.74, 17.57], [-3.94, 7.02, 18.1], [-1.42, 7.02, 18.1], [-2.68, -0.1, 18.1], [-5.36, 0.0, 18.64], [-8.04, 1.55, 20.19], [-1.42, 8.47, 20.71], [-3.94, -0.82, 20.69], [-2.68, 6.28, 20.68], [-2.68, 7.74, 21.2], [-8.03, 1.51, 22.59], [-2.67, 4.64, 22.75], [-2.7, 7.72, 22.73], [-8.04, 1.54, 24.13], [-1.26, 5.5, 24.67], [-6.81, 0.8, 24.68], [-8.01, 3.0, 24.64], [-2.66, 7.73, 25.04], [-6.38, 5.39, 53.3], [-7.91, 4.07, 51.5], [-6.38, 5.39, 49.69], [-7.91, 4.06, 46.2], [-6.37, 5.39, 44.4], [-7.91, 4.06, 42.59], [-6.38, 5.39, 39.01], [-7.91, 4.06, 37.2], [-6.38, 5.39, 35.4], [-7.92, 4.05, 31.9], [-6.4, 5.36, 30.09], [-7.92, 4.05, 28.27], [-2.93, 6.06, 53.3], [-4.46, 4.73, 51.5], [-2.93, 6.06, 49.69], [-4.46, 4.72, 46.2], [-2.93, 6.05, 44.4], [-4.46, 4.72, 42.59], [-2.93, 6.05, 39.01], [-4.46, 4.72, 37.2], [-2.93, 6.05, 35.4], [-4.48, 4.71, 31.89], [-2.94, 6.02, 30.08], [-4.48, 4.71, 28.28], [-4.08, 2.74, 53.3], [-5.61, 1.41, 51.5], [-4.08, 2.74, 49.69], [-5.61, 1.41, 46.2], [-4.08, 2.73, 44.4], [-5.61, 1.41, 42.59], [-4.08, 2.73, 39.01], [-5.61, 1.4, 37.2], [-4.08, 2.73, 35.4], [-5.63, 1.4, 31.89], [-4.09, 2.72, 30.09], [-5.63, 1.4, 28.29], [-7.53, 2.08, 53.3], [-1.01, 5.4, 51.5], [-7.52, 2.08, 49.69], [-1.01, 5.39, 46.2], [-7.52, 2.07, 44.4], [-1.01, 5.39, 42.59], [-7.52, 2.07, 39.01], [-1.01, 5.39, 37.2], [-7.52, 2.07, 35.4], [-1.03, 5.38, 31.89], [-7.55, 2.07, 30.08], [-1.02, 5.38, 28.27], [-0.63, 3.4, 53.3], [-2.16, 2.08, 51.5], [-0.63, 3.4, 49.69], [-2.16, 2.07, 46.2], [-0.63, 3.4, 44.4], [-2.16, 2.07, 42.59], [-0.63, 3.4, 39.01], [-2.16, 2.07, 37.2], [-0.63, 3.4, 35.4], [-2.18, 2.06, 31.89], [-0.66, 3.39, 30.09], [-2.18, 2.06, 28.27], [-1.78, 0.09, 53.3], [-3.31, -1.24, 51.5], [-1.78, 0.09, 49.69], [-3.31, -1.25, 46.2], [-1.78, 0.08, 44.4], [-3.31, -1.25, 42.59], [-1.78, 0.08, 39.01], [-3.31, -1.25, 37.2], [-1.78, 0.08, 35.4], [-3.33, -1.26, 31.88], [-1.78, 0.08, 30.09], [-3.33, -1.25, 28.33], [-5.23, -0.58, 53.3], [-6.76, -1.9, 51.5], [-5.23, -0.58, 49.69], [-6.76, -1.91, 46.2], [-5.23, -0.58, 44.4], [-6.76, -1.91, 42.59], [-5.23, -0.59, 39.01], [-6.76, -1.91, 37.2], [-5.23, -0.59, 35.4], [-6.78, -1.92, 31.89], [-5.26, -0.58, 30.09], [-6.77, -1.93, 28.31]], "relaxed_positions_A": [[-5.36, -0.0, 7.18], [-1.43, 2.27, 7.56], [-3.93, 2.28, 7.55], [-2.69, 0.1, 7.54], [-2.68, 1.55, 8.09], [-5.36, -0.01, 9.49], [-5.36, 3.1, 9.49], [-2.68, 1.54, 9.63], [-5.36, -0.0, 11.02], [-3.95, 3.92, 11.53], [-6.78, 3.91, 11.53], [-5.36, 1.46, 11.53], [-2.68, 1.55, 12.06], [-5.36, 3.1, 13.61], [-4.11, 0.73, 14.15], [-1.26, 0.73, 14.15], [-2.68, 3.19, 14.15], [-2.68, 4.64, 14.67], [-5.36, 3.1, 16.04], [-2.68, 1.55, 16.12], [-2.68, 4.64, 16.2], [-5.36, 3.1, 17.57], [-6.62, 2.37, 18.1], [-4.11, 2.37, 18.1], [-5.36, 4.55, 18.1], [-8.04, 4.64, 18.64], [-2.68, 1.55, 20.19], [-4.1, 3.83, 20.72], [-6.63, 3.82, 20.72], [-5.36, 1.64, 20.71], [-5.36, 3.09, 21.22], [-2.7, 1.53, 22.64], [-5.35, 0.02, 22.75], [-5.36, 3.09, 22.76], [-2.69, 1.55, 24.18], [-3.94, 0.84, 24.73], [-1.43, 0.82, 24.71], [-2.67, 3.0, 24.7], [-5.36, 3.1, 25.07], [-8.04, 4.64, 7.18], [-4.11, 6.91, 7.56], [-6.61, -2.36, 7.55], [-5.37, 4.75, 7.54], [-5.36, 6.19, 8.09], [-0.0, 9.28, 9.49], [-8.04, -1.54, 9.49], [-5.37, 6.18, 9.63], [-0.0, 9.29, 11.02], [-6.63, -0.73, 11.53], [-1.42, 3.91, 11.53], [-8.04, -3.19, 11.53], [-5.36, -3.1, 12.06], [-8.04, -1.55, 13.61], [-6.79, 5.37, 14.15], [-3.94, 5.37, 14.15], [-5.36, -1.45, 14.15], [-5.36, 0.0, 14.67], [-8.04, -1.55, 16.04], [-5.36, -3.1, 16.12], [-5.36, 0.0, 16.2], [-8.04, -1.55, 17.57], [-1.26, 2.37, 18.1], [-6.79, -2.27, 18.1], [-8.04, -0.1, 18.1], [-2.68, 4.64, 18.64], [-5.36, -3.1, 20.19], [-6.78, -0.82, 20.73], [-1.26, 3.83, 20.71], [-0.0, 1.64, 20.71], [-0.0, 3.09, 21.22], [-5.41, -3.12, 22.63], [-8.02, -4.61, 22.75], [-0.02, 3.08, 22.76], [-5.37, -3.09, 24.18], [-6.61, -3.81, 24.75], [-4.11, 5.47, 24.69], [-5.35, -1.64, 24.69], [-0.02, 3.11, 25.07], [-2.68, 4.64, 7.18], [-6.79, 2.27, 7.56], [-1.25, 6.93, 7.55], [-0.01, 4.75, 7.54], [-0.0, 6.19, 8.09], [-2.68, 4.64, 9.49], [-2.68, -1.54, 9.49], [-0.0, 6.18, 9.63], [-2.68, 4.64, 11.02], [-1.26, -0.73, 11.53], [-4.1, -0.73, 11.53], [-2.68, 6.1, 11.53], [-8.04, 1.55, 12.06], [-2.68, 7.74, 13.61], [-1.42, 5.37, 14.15], [-6.62, 0.73, 14.15], [-8.04, 3.19, 14.15], [0.0, 9.29, 14.67], [-2.68, 7.74, 16.04], [-8.04, 1.55, 16.12], [0.0, 9.29, 16.2], [-2.68, 7.74, 17.57], [-3.94, 7.02, 18.1], [-1.42, 7.02, 18.1], [-2.68, -0.1, 18.1], [-5.36, 0.0, 18.64], [-8.04, 1.55, 20.19], [-1.42, 8.47, 20.72], [-3.95, -0.82, 20.7], [-2.68, 6.28, 20.7], [-2.68, 7.74, 21.21], [-8.02, 1.53, 22.62], [-2.69, 4.64, 22.74], [-2.7, 7.73, 22.74], [-8.04, 1.54, 24.15], [-1.26, 5.48, 24.68], [-6.8, 0.81, 24.71], [-8.03, 2.99, 24.69], [-2.66, 7.73, 25.03], [-6.39, 5.38, 53.32], [-7.92, 4.06, 51.52], [-6.38, 5.39, 49.72], [-7.92, 4.05, 46.23], [-6.38, 5.38, 44.42], [-7.92, 4.05, 42.61], [-6.38, 5.38, 39.04], [-7.92, 4.05, 37.23], [-6.38, 5.38, 35.42], [-7.92, 4.05, 31.92], [-6.39, 5.36, 30.11], [-7.92, 4.05, 28.27], [-2.94, 6.05, 53.32], [-4.47, 4.72, 51.52], [-2.94, 6.05, 49.72], [-4.47, 4.71, 46.23], [-2.94, 6.04, 44.42], [-4.47, 4.71, 42.61], [-2.94, 6.04, 39.04], [-4.47, 4.71, 37.23], [-2.94, 6.04, 35.42], [-4.47, 4.71, 31.91], [-2.94, 6.02, 30.11], [-4.47, 4.71, 28.3], [-4.09, 2.73, 53.32], [-5.62, 1.4, 51.52], [-4.09, 2.73, 49.72], [-5.62, 1.4, 46.23], [-4.08, 2.72, 44.42], [-5.62, 1.4, 42.61], [-4.09, 2.72, 39.04], [-5.62, 1.39, 37.23], [-4.09, 2.72, 35.42], [-5.63, 1.4, 31.91], [-4.09, 2.72, 30.11], [-5.63, 1.4, 28.3], [-7.53, 2.07, 53.32], [-1.02, 5.39, 51.52], [-7.53, 2.07, 49.72], [-1.02, 5.38, 46.23], [-7.53, 2.06, 44.42], [-1.02, 5.38, 42.61], [-7.53, 2.06, 39.04], [-1.02, 5.38, 37.23], [-7.53, 2.06, 35.42], [-1.02, 5.38, 31.92], [-7.55, 2.07, 30.1], [-1.02, 5.38, 28.29], [-0.64, 3.39, 53.32], [-2.17, 2.07, 51.52], [-0.64, 3.39, 49.72], [-2.17, 2.06, 46.23], [-0.64, 3.39, 44.42], [-2.17, 2.06, 42.61], [-0.64, 3.39, 39.04], [-2.17, 2.06, 37.23], [-0.64, 3.39, 35.42], [-2.17, 2.06, 31.92], [-0.65, 3.39, 30.11], [-2.17, 2.06, 28.29], [-1.79, 0.08, 53.32], [-3.32, -1.25, 51.52], [-1.79, 0.08, 49.72], [-3.32, -1.26, 46.23], [-1.79, 0.07, 44.42], [-3.32, -1.26, 42.61], [-1.79, 0.07, 39.04], [-3.32, -1.26, 37.23], [-1.79, 0.07, 35.42], [-3.32, -1.26, 31.9], [-1.77, 0.08, 30.11], [-3.33, -1.25, 28.35], [-5.24, -0.59, 53.32], [-6.77, -1.91, 51.52], [-5.24, -0.59, 49.72], [-6.77, -1.92, 46.23], [-5.23, -0.59, 44.42], [-6.77, -1.92, 42.61], [-5.24, -0.6, 39.04], [-6.77, -1.92, 37.23], [-5.23, -0.6, 35.42], [-6.78, -1.93, 31.91], [-5.26, -0.58, 30.11], [-6.77, -1.93, 28.32]], "largest_force_eV_per_A": 0.071}, "run_times": ["structure search with the learned potential PET-MAD and D3 (201 atoms): 524 s on 16 vCPUs (AMD EPYC).", "r²SCAN+rVV10 potentials and edges of a bulk crystal in our DFT code, 2 runs (6 to 13 atoms): 4 to 6 s each on 16 vCPUs (AMD EPYC).", "HSE06 band edges of a bulk crystal in our DFT code, 2 runs (6 to 13 atoms): 11 to 31 s each on 16 vCPUs (AMD EPYC, Intel Xeon).", "r²SCAN+rVV10 relaxation of a slab in our DFT code, 3 runs (84 to 201 atoms): 49 to 1,536 s each on 16 vCPUs (Intel Xeon).", "r²SCAN+rVV10 single point of a slab in our DFT code (201 atoms): 485 s on 60 vCPUs (Intel Xeon).", "r²SCAN+rVV10 single point of a slab in our DFT code, 2 runs (84 to 117 atoms): 66 to 191 s each on 16 vCPUs (AMD EPYC, Intel Xeon)."]}